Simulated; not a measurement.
{"material": "P4₂/mnm IrO₂(100) on Pa-3 SrN₂O₆(110)", "family": "metals on semiconductors and insulators", "design": {"substrate": "SrN2O6", "film": "IrO2", "fit": 1}, "method": "One abrupt interface between two stoichiometric slabs in vacuum, at 0 K, with the film strained to the substrate. Indices are on the axes of each space group's standard setting. Each crystal was relaxed beforehand in r²SCAN+rVV10 in VASP. The learned potential PET-MAD ranked its faces and endings, and with D3 chose the arrangement, and but for magnetic metals and some other magnets set the film's thinning and inner displacements and each slab's far face, which DFT holds as they are. r²SCAN+rVV10 in our DFT code (PAW, 480 eV, dipole correction) relaxed up to 6 Å on each side of the interface, and the same atoms of each slab alone, for up to three pairs of endings. The values are those of the pair with the highest work of separation less the cost of its two cuts, which is the potential's less what the bare slabs gain in DFT. Band edges are those of the unstrained bulk crystals in HSE06, plus any spin–orbit shift from r²SCAN in VASP, lined up by the atoms' potentials in each slab's middle, and followed to the interface along any field there.", "check_against_measurements": {"summary": "The barriers were compared with published measurements on 249 pairs, whatever face was measured and with a pair's two barriers related by its measured gap, and were 0.45 eV off for electrons and 0.53 for holes (root mean square), with the largest misses on wide gaps. Their differences between two substrates under one metal beat predicting none, though for electrons only narrowly without the gaps of over 5 eV, but those between two metals on one substrate didn't: they were 0.44 eV off against 0.38, though 70% of those measured at 0.2 eV or more had the right sign. The works were compared with those of 62 pairs, mostly from liquid drops on ceramics or glass and then raised by 28% (the median by which the solid metals' calculated surface energies exceed their liquids' measured surface tensions), and were 0.76 J/m² too high on average, most of all on nitrides, SiC and diamond, and their differences were worse than predicting none (1.04 against 0.54 J/m²). The dipole is unchecked. Where two metals' barriers were calculated to differ by 0.65 eV or more, the measured difference was typically a third of that, so a ranking of metals is the calculation's, and may not hold in real contacts. The 25 electron barriers that were calculated at 0.6 eV or less, with 1.5 eV or more for holes, were 0.5 eV too low on average. About a fifth of the library was added after this comparison: most of its magnets, ordered alloys and semimetals, every crystal of over 24 atoms, and those with Pr, Nd or a noble gas. Eleven electron barriers with those metals, seven of them Cr's, were then 0.77 eV off, or 0.43 without Cr on BN, which was 2.2 eV too low. Three more were stopped unfinished.", "properties": {"electron barrier": {"bar": "missed, with an error in a change of substrate of 0.63 eV, against a bar of 0.40 and 1.31 for predicting no change", "least_change_taken_as_resolved": "0.65 eV"}, "hole barrier": {"bar": "missed, with an error in a change of substrate of 0.80 eV, against a bar of 0.40 and 1.71 for predicting no change", "least_change_taken_as_resolved": "0.8 eV"}}, "failed": {"a barrier's change between two metals on one substrate": "an error of 0.44 eV, against a bar of 0.40 and 0.38 for predicting no change", "work of separation": "an error in a change of 1.04 J/m², against a bar of 0.45 and 0.54 for predicting no change"}}, "known_limit": "Against measurements of liquid metals on crystals with a gap, this method's works of separation did worse than predicting no change. They are those of ideal, clean faces, and can be many times the measured ones, above all on diamond, SiC and nitrides.", "warnings": ["Only those faces of SrN₂O₆ that have small cells were tried, so it may have one of lower energy.", "Nothing tests how far the two crystals would react in time, or whether this interface could be grown. Other faces, endings or oxygen contents can give very different values."], "caution": "Some of these results are doubtful; see the notes after them.", "substrate": {"formula": "SrN2O6", "space_group": "Pa-3", "lattice_lengths_A": [7.684, 7.684, 7.684], "face": "(110)", "cells_in_the_ending": 1, "outer_planes_before_relaxing": "O₃, NO at 0.4 Å, Sr₂N₂O₂ at 1.4 Å, O₂ at 1.6 Å", "on_the_relaxed_bare_face": "each element's outermost atom lies at a depth of 0.0 Å for O, 0.5 Å for N and 1.9 Å for Sr", "hse06_gap_eV": 5.78, "r2scan_rvv10_gap_without_spin_orbit_coupling_eV": 4.31, "spin_orbit_coupling_included": true, "bare_ionisation_energy_eV": 9.15, "bare_electron_affinity_eV": 3.37}, "film": {"formula": "IrO2", "space_group": "P4_2/mnm", "lattice_lengths_A": [4.47, 4.47, 3.159], "face": "(100)", "cells_in_the_ending": 1, "outer_planes_before_relaxing": "O, Ir at 0.9 Å, O at 1.7 Å, O at 2.2 Å", "on_the_relaxed_bare_face": "each element's outermost atom lies at a depth of 0.0 Å for O and 0.9 Å for Ir", "note": "The lattice lengths are the unstrained crystal's, and the bare levels the strained film's.", "bare_work_function_eV": 6.12}, "fit": "6 cells of IrO₂(100) on 1 of SrN₂O₆(110), with [01-2] along [001], in 83.5 Å² and 234 atoms; the film is strained by −0.7% and −0.8% in the plane and +1.1% along its normal", "values": {"electron_barrier_eV": 1.64, "hole_barrier_eV": 4.14, "work_of_separation_J_per_m2": 1.1, "shortest_distance_across_A": 2.0, "interface_dipole_eV": 1.11}, "standard_errors": {}, "definitions": {"electron_barrier_eV": "The substrate's conduction edge less the Fermi level.", "hole_barrier_eV": "The Fermi level less the substrate's valence edge.", "work_of_separation_J_per_m2": "The energy to part the interface into two relaxed slabs, with the film still strained.", "shortest_distance_across_A": "The shortest distance between an atom of the substrate and one of the film.", "interface_dipole_eV": "How far joining raises the film's levels against the substrate's, from where a common vacuum level puts them."}, "search": ["the learned potential PET-MAD, with D3's dispersion, relaxed 32 placings, and has a work of separation of 0.91 J/m² for this one", "SrN₂O₆ ends, before relaxing and in one cell of its face, in O₃, NO at 0.4 Å, Sr₂N₂O₂ at 1.4 Å, O₂ at 1.6 Å", "IrO₂ ends, before relaxing and in one cell of its face, in O, Ir at 0.9 Å, O at 1.7 Å, O at 2.2 Å"], "other_endings": [], "bonding": "shortest distance across 2.00 Å (Ir–O, the film's atom first); contacts within 1.17 times their covalent radii and 0.7 Å of both atoms' shortest: Ir–O 6.0 per nm² at 2.00–2.11 Å, O–Sr 4.8 per nm² at 2.34–2.99 Å", "structure": {"cell_A": [[7.684, 0.0, 0.0], [0.0, 10.867, 0.0], [0.0, 0.0, 48.0]], "symbols": "O O O O N O O Sr Sr N N O O N O O O O O O O O N O O Sr Sr N N O O N O O O O O O O O N O O Sr Sr N N O O N O O O O O O O O N O O Sr Sr N N O O N O O O O O O O O N O O Sr Sr N N O O N O O O O O O O O N O O Sr Sr N N O O N O O O O O O O O N O O Sr Sr N N O O N O O O O O Ir O O Ir O O Ir O O Ir O O Ir O O Ir O O Ir O O Ir O O Ir O O Ir O O Ir O O Ir O O Ir O O Ir O O Ir O O Ir O O Ir O O Ir O O Ir O O Ir O O Ir O O Ir O O Ir O O Ir O O Ir O O Ir O O Ir O O Ir O O Ir O O Ir O O Ir O O Ir O O Ir O O Ir O O Ir O O Ir O", "substrate_atoms": 126, "positions_from_the_learned_potential_A": [[0.9, 1.48, 7.33], [1.01, 3.65, 7.32], [5.48, 4.46, 8.19], [2.03, 6.68, 8.17], [0.66, 2.59, 7.83], [7.68, 2.62, 8.93], [3.64, 7.66, 9.24], [0.04, 5.32, 9.24], [0.0, 0.12, 9.35], [2.54, 7.09, 9.22], [5.05, 3.92, 9.22], [4.09, 3.13, 9.21], [7.23, 8.35, 8.93], [6.41, 8.26, 9.87], [5.63, 4.15, 10.33], [1.93, 6.91, 10.33], [2.09, 9.84, 10.4], [2.19, 1.14, 10.48], [6.14, 7.16, 10.38], [5.85, 9.31, 10.31], [5.92, 1.32, 10.83], [1.72, 4.02, 10.87], [2.64, 0.02, 10.82], [3.62, 10.81, 11.57], [0.17, 5.12, 11.92], [3.85, 2.79, 11.85], [3.81, 8.13, 11.84], [6.42, 1.02, 11.94], [1.19, 4.41, 11.94], [7.46, 0.32, 11.97], [4.02, 5.53, 12.18], [5.04, 5.48, 12.91], [5.9, 1.42, 12.99], [1.7, 4.07, 13.04], [1.76, 7.09, 13.26], [1.64, 9.26, 13.24], [5.48, 4.38, 13.3], [5.61, 6.54, 13.24], [5.52, 9.51, 13.53], [2.1, 1.3, 13.57], [1.2, 8.15, 13.61], [0.17, 8.1, 14.34], [3.67, 2.42, 14.59], [0.0, 0.0, 14.64], [0.0, 5.43, 14.64], [2.65, 1.69, 14.64], [5.04, 9.18, 14.64], [4.01, 8.45, 14.69], [7.52, 2.76, 14.94], [6.49, 2.72, 15.67], [5.59, 9.56, 15.71], [2.17, 1.35, 15.75], [2.1, 4.37, 15.94], [2.17, 6.55, 15.99], [6.01, 1.6, 16.0], [5.94, 3.78, 16.05], [6.01, 6.8, 16.24], [1.74, 9.45, 16.29], [2.65, 5.43, 16.33], [3.67, 5.39, 17.06], [0.17, 10.57, 17.31], [3.84, 8.15, 17.36], [3.84, 2.72, 17.36], [6.49, 6.46, 17.36], [1.2, 9.84, 17.36], [7.52, 5.73, 17.4], [4.01, 0.05, 17.66], [5.04, 0.0, 18.38], [5.94, 6.85, 18.42], [1.68, 9.5, 18.47], [1.74, 1.65, 18.66], [1.68, 3.83, 18.71], [5.52, 9.75, 18.72], [5.59, 1.07, 18.77], [5.52, 4.08, 18.96], [2.1, 6.74, 19.01], [1.2, 2.72, 19.05], [0.17, 2.67, 19.77], [3.67, 7.85, 20.02], [0.0, 5.43, 20.07], [0.0, 0.0, 20.07], [2.65, 7.12, 20.07], [5.04, 3.74, 20.07], [4.01, 3.02, 20.12], [7.52, 8.2, 20.37], [6.49, 8.15, 21.1], [5.59, 4.13, 21.14], [2.17, 6.78, 21.18], [1.99, 9.72, 21.56], [2.24, 0.97, 21.32], [6.01, 7.05, 21.45], [5.95, 9.21, 21.5], [6.02, 1.32, 21.83], [1.61, 3.9, 21.99], [2.66, 10.75, 21.78], [3.7, 10.71, 22.47], [0.21, 5.33, 22.82], [3.85, 2.62, 22.72], [3.85, 8.13, 22.74], [6.51, 0.75, 22.82], [1.11, 4.45, 22.99], [0.0, 0.32, 22.77], [3.82, 5.39, 22.99], [4.78, 5.41, 23.79], [5.84, 0.59, 23.86], [1.49, 4.17, 24.14], [1.98, 7.07, 24.62], [2.08, 9.16, 25.14], [5.4, 4.38, 24.09], [5.13, 6.51, 24.3], [6.8, 8.68, 24.7], [2.54, 1.11, 24.65], [1.8, 8.01, 25.42], [1.22, 7.68, 26.53], [4.3, 2.17, 25.31], [0.34, 0.14, 25.35], [7.41, 5.92, 25.34], [3.42, 1.35, 25.52], [5.88, 9.04, 25.51], [4.72, 9.19, 25.13], [0.68, 2.42, 26.82], [7.33, 2.93, 26.22], [6.22, 9.21, 26.72], [3.32, 0.69, 26.62], [7.11, 2.54, 25.09], [6.51, 3.78, 26.73], [3.33, 5.53, 40.68], [1.74, 6.0, 39.68], [2.48, 4.33, 38.84], [2.47, 7.04, 38.24], [4.28, 6.87, 37.41], [0.95, 4.88, 36.56], [3.51, 5.79, 35.98], [1.72, 5.97, 35.13], [2.48, 4.33, 34.31], [2.48, 7.05, 33.7], [4.28, 6.87, 32.87], [0.96, 4.88, 32.02], [3.52, 5.79, 31.43], [1.73, 5.98, 30.59], [2.51, 4.34, 29.79], [2.51, 7.04, 29.15], [4.35, 6.89, 28.39], [0.99, 4.98, 27.52], [3.33, 0.1, 40.68], [1.74, 0.56, 39.68], [2.48, 9.76, 38.84], [2.47, 1.6, 38.24], [4.28, 1.44, 37.41], [0.95, 10.32, 36.56], [3.51, 0.35, 35.98], [1.72, 0.54, 35.13], [2.48, 9.77, 34.31], [2.48, 1.61, 33.7], [4.28, 1.43, 32.87], [0.95, 10.32, 32.02], [3.51, 0.36, 31.42], [1.71, 0.53, 30.57], [2.46, 9.73, 29.77], [2.46, 1.63, 29.14], [4.27, 1.5, 28.27], [0.94, 10.34, 27.56], [0.77, 7.35, 40.68], [6.86, 7.81, 39.68], [7.6, 6.14, 38.84], [7.6, 8.85, 38.24], [1.72, 8.68, 37.41], [6.07, 6.69, 36.56], [0.95, 7.6, 35.98], [6.84, 7.78, 35.13], [7.61, 6.14, 34.31], [7.61, 8.86, 33.7], [1.72, 8.69, 32.87], [6.08, 6.7, 32.03], [0.96, 7.61, 31.43], [6.86, 7.79, 30.59], [7.59, 6.15, 29.77], [7.62, 8.85, 29.14], [1.78, 8.71, 28.28], [5.98, 6.48, 27.36], [0.77, 1.91, 40.68], [6.86, 2.37, 39.68], [7.6, 0.7, 38.84], [7.6, 3.41, 38.24], [1.72, 3.25, 37.41], [6.07, 1.26, 36.56], [0.95, 2.17, 35.98], [6.84, 2.35, 35.13], [7.61, 0.71, 34.31], [7.61, 3.42, 33.7], [1.72, 3.25, 32.87], [6.06, 1.24, 32.02], [0.95, 2.15, 31.44], [6.83, 2.33, 30.62], [7.57, 0.69, 29.77], [7.64, 3.45, 29.26], [1.71, 3.33, 28.37], [6.01, 1.14, 27.41], [5.89, 9.16, 40.68], [4.3, 9.62, 39.68], [5.04, 7.95, 38.84], [5.04, 10.66, 38.24], [6.84, 10.49, 37.41], [3.51, 8.51, 36.56], [6.08, 9.41, 35.98], [4.28, 9.59, 35.13], [5.05, 7.96, 34.31], [5.05, 10.67, 33.7], [6.84, 10.49, 32.87], [3.52, 8.51, 32.03], [6.07, 9.43, 31.43], [4.27, 9.6, 30.58], [5.06, 7.94, 29.8], [4.98, 10.65, 29.12], [6.82, 10.5, 28.36], [3.54, 8.39, 27.49], [5.89, 3.72, 40.68], [4.3, 4.18, 39.68], [5.04, 2.51, 38.84], [5.04, 5.22, 38.24], [6.84, 5.06, 37.41], [3.51, 3.07, 36.56], [6.08, 3.98, 35.98], [4.28, 4.16, 35.13], [5.05, 2.52, 34.31], [5.05, 5.24, 33.7], [6.85, 5.06, 32.87], [3.51, 3.07, 32.03], [6.07, 3.96, 31.45], [4.29, 4.14, 30.61], [5.04, 2.48, 29.78], [5.05, 5.19, 29.17], [6.9, 5.03, 28.38], [3.49, 3.15, 27.58]], "relaxed_positions_A": [[0.9, 1.48, 7.33], [1.01, 3.65, 7.32], [5.48, 4.46, 8.19], [2.03, 6.68, 8.17], [0.66, 2.59, 7.83], [7.68, 2.62, 8.93], [3.64, 7.66, 9.24], [0.04, 5.32, 9.24], [0.0, 0.12, 9.35], [2.54, 7.09, 9.22], [5.05, 3.92, 9.22], [4.09, 3.13, 9.21], [7.23, 8.35, 8.93], [6.41, 8.26, 9.87], [5.63, 4.15, 10.33], [1.93, 6.91, 10.33], [2.09, 9.84, 10.4], [2.19, 1.14, 10.48], [6.14, 7.16, 10.38], [5.85, 9.31, 10.31], [5.92, 1.32, 10.83], [1.72, 4.02, 10.87], [2.64, 0.02, 10.82], [3.62, 10.81, 11.57], [0.17, 5.12, 11.92], [3.85, 2.79, 11.85], [3.81, 8.13, 11.84], [6.42, 1.02, 11.94], [1.19, 4.41, 11.94], [7.46, 0.32, 11.97], [4.02, 5.53, 12.18], [5.04, 5.48, 12.91], [5.9, 1.42, 12.99], [1.7, 4.07, 13.04], [1.76, 7.09, 13.26], [1.64, 9.26, 13.24], [5.48, 4.38, 13.3], [5.61, 6.54, 13.24], [5.52, 9.51, 13.53], [2.1, 1.3, 13.57], [1.2, 8.15, 13.61], [0.17, 8.1, 14.34], [3.67, 2.42, 14.59], [0.0, 0.0, 14.64], [0.0, 5.43, 14.64], [2.65, 1.69, 14.64], [5.04, 9.18, 14.64], [4.01, 8.45, 14.69], [7.52, 2.76, 14.94], [6.49, 2.72, 15.67], [5.59, 9.56, 15.71], [2.17, 1.35, 15.75], [2.1, 4.37, 15.94], [2.17, 6.55, 15.99], [6.01, 1.6, 16.0], [5.94, 3.78, 16.05], [6.01, 6.8, 16.24], [1.74, 9.45, 16.29], [2.65, 5.43, 16.33], [3.67, 5.39, 17.06], [0.17, 10.57, 17.31], [3.84, 8.15, 17.36], [3.84, 2.72, 17.36], [6.49, 6.46, 17.36], [1.2, 9.84, 17.36], [7.52, 5.73, 17.4], [4.01, 0.05, 17.66], [5.04, 0.0, 18.38], [5.94, 6.85, 18.42], [1.68, 9.5, 18.47], [1.74, 1.65, 18.66], [1.68, 3.83, 18.71], [5.52, 9.75, 18.72], [5.59, 1.07, 18.77], [5.52, 4.08, 18.96], [2.1, 6.74, 19.01], [1.2, 2.72, 19.05], [0.17, 2.67, 19.77], [3.67, 7.85, 20.02], [0.0, 5.43, 20.07], [0.0, 0.0, 20.07], [2.65, 7.12, 20.07], [5.04, 3.74, 20.07], [4.01, 3.02, 20.12], [7.52, 8.2, 20.37], [6.49, 8.15, 21.1], [5.59, 4.13, 21.14], [2.16, 6.8, 21.17], [2.03, 9.77, 21.47], [2.22, 1.07, 21.35], [6.0, 7.04, 21.42], [5.96, 9.21, 21.5], [6.05, 1.34, 21.73], [1.69, 3.97, 21.82], [2.65, 10.83, 21.74], [3.7, 10.77, 22.4], [0.27, 5.28, 22.8], [3.88, 2.69, 22.78], [3.79, 8.18, 22.77], [6.51, 0.82, 22.78], [1.24, 4.47, 22.88], [-0.03, 0.29, 22.75], [3.91, 5.51, 22.91], [4.87, 5.52, 23.71], [5.86, 0.83, 23.83], [1.73, 4.19, 23.98], [1.89, 7.16, 24.51], [2.05, 9.22, 25.13], [5.41, 4.45, 24.05], [5.3, 6.61, 24.16], [6.89, 8.92, 25.1], [2.6, 1.17, 24.6], [1.75, 8.06, 25.37], [1.21, 7.68, 26.49], [4.32, 2.22, 25.35], [0.36, 0.36, 25.41], [7.46, 5.83, 25.39], [3.45, 1.39, 25.52], [5.77, 9.21, 25.6], [4.74, 9.19, 24.91], [0.72, 2.43, 26.85], [7.47, 3.16, 26.2], [5.66, 9.56, 26.81], [3.33, 0.7, 26.59], [7.28, 2.79, 25.02], [6.46, 3.79, 26.78], [3.33, 5.55, 40.63], [1.74, 6.01, 39.63], [2.48, 4.34, 38.79], [2.47, 7.05, 38.2], [4.28, 6.88, 37.37], [0.95, 4.9, 36.52], [3.51, 5.8, 35.93], [1.72, 5.98, 35.09], [2.48, 4.35, 34.26], [2.48, 7.06, 33.65], [4.28, 6.88, 32.82], [0.95, 4.89, 31.97], [3.51, 5.79, 31.4], [1.73, 5.99, 30.55], [2.51, 4.36, 29.75], [2.51, 7.06, 29.14], [4.32, 6.89, 28.34], [0.98, 4.93, 27.47], [3.33, 0.11, 40.63], [1.74, 0.58, 39.63], [2.48, 9.77, 38.79], [2.47, 1.62, 38.2], [4.28, 1.45, 37.37], [0.95, 10.33, 36.52], [3.51, 0.37, 35.93], [1.72, 0.55, 35.09], [2.48, 9.78, 34.26], [2.48, 1.63, 33.65], [4.28, 1.44, 32.82], [0.94, 10.31, 31.97], [3.49, 0.35, 31.4], [1.71, 0.54, 30.54], [2.45, 9.74, 29.73], [2.48, 1.64, 29.13], [4.27, 1.51, 28.27], [0.92, 10.31, 27.49], [0.77, 7.36, 40.63], [6.86, 7.82, 39.63], [7.6, 6.15, 38.79], [7.6, 8.86, 38.2], [1.72, 8.7, 37.37], [6.07, 6.71, 36.52], [0.95, 7.61, 35.93], [6.84, 7.8, 35.09], [7.61, 6.16, 34.26], [7.61, 8.87, 33.65], [1.72, 8.69, 32.82], [6.07, 6.7, 31.98], [0.94, 7.6, 31.4], [6.85, 7.8, 30.55], [7.6, 6.19, 29.72], [7.59, 8.85, 29.1], [1.74, 8.69, 28.26], [5.97, 6.52, 27.31], [0.77, 1.93, 40.63], [6.86, 2.39, 39.63], [7.6, 0.72, 38.79], [7.6, 3.43, 38.2], [1.72, 3.26, 37.37], [6.07, 1.27, 36.52], [0.95, 2.18, 35.93], [6.84, 2.36, 35.09], [7.61, 0.72, 34.26], [7.61, 3.44, 33.65], [1.72, 3.26, 32.82], [6.06, 1.24, 31.98], [0.94, 2.15, 31.41], [6.84, 2.34, 30.57], [7.59, 0.7, 29.71], [7.66, 3.47, 29.23], [1.72, 3.31, 28.34], [6.03, 1.22, 27.43], [5.89, 9.17, 40.63], [4.3, 9.63, 39.63], [5.04, 7.96, 38.79], [5.03, 10.67, 38.2], [6.84, 10.51, 37.37], [3.51, 8.52, 36.52], [6.08, 9.42, 35.93], [4.28, 9.61, 35.09], [5.05, 7.97, 34.26], [5.04, 10.68, 33.65], [6.84, 10.5, 32.82], [3.51, 8.51, 31.98], [6.06, 9.42, 31.39], [4.26, 9.61, 30.55], [5.05, 7.97, 29.73], [4.98, 10.7, 29.11], [6.79, 10.5, 28.3], [3.49, 8.35, 27.41], [5.89, 3.74, 40.63], [4.3, 4.2, 39.63], [5.04, 2.53, 38.79], [5.03, 5.24, 38.2], [6.84, 5.07, 37.37], [3.51, 3.09, 36.52], [6.08, 3.99, 35.93], [4.28, 4.17, 35.09], [5.05, 2.54, 34.26], [5.04, 5.25, 33.65], [6.84, 5.07, 32.82], [3.51, 3.07, 31.99], [6.07, 3.96, 31.42], [4.29, 4.16, 30.57], [5.05, 2.51, 29.75], [5.05, 5.23, 29.15], [6.87, 5.03, 28.32], [3.5, 3.18, 27.57]], "largest_force_eV_per_A": 0.097}, "notes_on_the_results": {"warnings": ["The joined cell has rearranged, moving an atom of O in SrN₂O₆ by 2.5 Å, and another search could end elsewhere."]}, "run_times": ["structure search with the learned potential PET-MAD and D3 (234 atoms): 917 s on 16 vCPUs (AMD EPYC).", "r²SCAN+rVV10 potentials and edges of a bulk crystal in our DFT code (36 atoms): 6 s on 16 vCPUs (AMD EPYC).", "HSE06 band edges of a bulk crystal in our DFT code (36 atoms): 16 s on 60 vCPUs (AMD EPYC).", "r²SCAN+rVV10 relaxation of a slab in our DFT code, 4 runs (108 to 234 atoms): 163 to 1,817 s each on 16 vCPUs (AMD EPYC, Intel Xeon).", "r²SCAN+rVV10 single point of a slab in our DFT code (234 atoms): 223 s on 60 vCPUs (Intel Xeon).", "r²SCAN+rVV10 single point of a slab in our DFT code, 2 runs (108 to 126 atoms): 94 to 185 s each on 16 vCPUs (AMD EPYC, Intel Xeon)."]}